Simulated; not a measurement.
{"material": "P4₂/nmc ZrO₂(101) on P-3m1 GeSb₄Te₇(0001)", "family": "junctions of semiconductors and insulators", "design": {"substrate": "GeSb4Te7", "film": "ZrO2 P4_2/nmc", "fit": 1}, "method": "Our DFT code. r²SCAN+rVV10 with PAW at 480 eV and a dipole correction, on two stoichiometric slabs that meet at one interface, in vacuum. A metal's slab is about 12 Å thick, and another's about 18 to 22 Å, or less in the densest crystals. The learned potential PET-MAD, with D3, thins the strained film, relaxes each slab's far face, and searches the placings of a few stored endings. It moves a magnetic metal, and some other magnets, only as a whole, and those thin as a usual metal does. For up to three pairs of endings, DFT then relaxes up to 6 Å on each side of the interface, with the rest of the film rigid, and the same atoms of each slab alone. The values are those of the pair with the highest work of separation less the cost of its two cuts, which is the potential's less what the bare slabs gain in DFT. Band edges are the unstrained bulk crystals' in HSE06, plus spin–orbit shifts from r²SCAN in VASP where an element is as heavy as Cu (in a magnet, only with Se, Br, Te or I). They are lined up by the atoms' potentials in each slab's middle, and followed to the interface along any field there. Where a metal's carriers enter r²SCAN's own bands, they are read just behind the relaxed atoms. The crystals were relaxed once beforehand in VASP's r²SCAN+rVV10, and PET-MAD ranked their faces.", "check_against_measurements": {"summary": "The valence offsets were compared with published measurements on 103 pairs, whatever face was measured, and the conduction offsets on 40, many of them derived from measured gaps. They were 0.91 and 0.93 eV off (root mean square). Half of the valence offsets were within 0.38 eV, but 19 missed by over 1 eV, and the worst by 3.9 eV. Sorted afterwards, those with a face that is said to be made neutral by a partly filled plane, or with a warning of a field, did no better than predicting no change, and those with a gap of over 6 eV were about 1.2 eV off. The work and the dipole are unchecked. About a fifth of the library was added after this comparison: most of its magnets, ordered alloys and semimetals, every crystal of over 24 atoms, and those with Pr, Nd or a noble gas.", "properties": {"valence offset": {"bar": "missed, with a mean error in a change of 0.92 eV, against a bar of 0.35 and 1.76 for predicting no change", "least_change_taken_as_resolved": "0.95 eV"}, "conduction offset": {"bar": "missed, with a mean error in a change of 0.70 eV, against a bar of 0.35 and 1.42 for predicting no change", "least_change_taken_as_resolved": "0.95 eV"}}}, "no_result": "The band edges of bulk GeSb₄Te₇ couldn't be calculated, so no DFT was run on the interface. The electrons did not reach self-consistency.", "run_times": ["structure search with the learned potential PET-MAD and D3 (120 atoms): 287 s on 16 vCPUs (AMD EPYC).", "r²SCAN+rVV10 potentials and edges of a bulk crystal in our DFT code, 2 runs (6 to 12 atoms): 4 to 17 s each on 16 vCPUs (AMD EPYC).", "HSE06 band edges of a bulk crystal in our DFT code, 2 runs (6 to 12 atoms): 6 to 36 s each on 16 vCPUs (AMD EPYC)."]}